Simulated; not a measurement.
{"film": "amorphous In₂O₃", "defect": "one added F", "series": "Added F atoms in amorphous In₂O₃, from site to site", "method": "Plane-wave PAW DFT in our DFT code, at the one k-point (¼, ¼, ¼) and at the film's own fixed lattice. r²SCAN found the structures, with the middle of a smooth cutoff at 330 eV in the searches and then at 540 eV. HSE06, DD-PBE0 and HISS are single points at those structures, at 510 eV. DD-PBE0 has 1/ε∞ = 0.243 of exact exchange, by the film's calculated ε∞, and HISS is a double range-separated hybrid. An even number of electrons was relaxed without spin, and then tested for a lower magnetic state in r²SCAN, but not in the hybrids. \"HSE06, relaxed\" is no single point, but has each structure converged again in HSE06. At each charge DFT relaxed starting structures about the site. Where a first round of those gave a form of the wanted sort, with an even number of electrons, a learned potential proposed more. The lowest form of that sort was taken, which needn't be the lowest in the cell. Where hops were searched, it then settled, step by step, into any lower minimum that it reaches with its charge kept, either over less than 0.2 eV or, if that minimum is no hop away, by a way no higher than its lowest hop. The film wasn't annealed about it. Only the ion F⁻ was searched, between the film's atoms or in the place of an O that it pushes out. The first starts lay within about 3.5 Å of the chosen O, and were followed wherever they relaxed to. A hop moves the defect by over 1.5 Å, or changes which anions are bonded to each other. It keeps its charge all the way, and in r²SCAN has a barrier back of at least 0.15 eV. Ways on which the charge leaves for a band weren't aimed at, and don't count. A move of under 2.5 Å counts only if the ion both loses a metal and gains one. Changing places with an O was hardly searched. A hop may only cross the void that it's in, and leaving that can take several times as much, so the lowest doesn't show how mobile it is. A hop's barrier is r²SCAN's highest saddle over the start, with no zero-point energy or correction for images. Where it has several, those within 0.1 eV of that one were tested too, and some lower ones, as where its prefactor is large. Its rate adds the waiting time over any of them that lengthens the wait by a quarter or more in some method. An untested one may still be the slowest. A rate is along that one way, and counts no time in any minimum but the start. A hop's end may fall further. A single hop may be undone, so these aren't the activation energies of diffusion. Climbing-image nudged elastic bands (NEBs) ran towards the likeliest neighbouring minima. A saddle was sought at each hump, and any that converged was relaxed down both sides, until saddles, or NEBs with no hump, joined the two ends, or a few rounds had run. The lowest hops found are given, with each sort of end in turn. Rates are from harmonic transition-state theory with quantum modes and no thermal expansion, times Skodje and Truhlar's tunnelling factor for a parabolic barrier. A prefactor is one saddle's rate divided by exp(−barrier/kT), so it includes the zero-point energy, which the barrier leaves out. Every method's rate has r²SCAN's prefactor, in which any other mode within 15 cm⁻¹ of zero counts as 15. The modes are the whole cell's, at the lower cutoff. Structures and charges are r²SCAN's. A way that was still unjoined after a few rounds of NEBs was dropped, unless those put it under every joined hop, in which case more were run. In, Ga and Zn count as bonded to O, F or N within 2.65, 2.35 and 2.5 Å, and to Cl within 0.35 more. Two anions are bonded within 2.1 Å, or 2.3 with Cl. A metal's count of O leaves out an added O₂. Its bond to O is broken or made if it passes that length by 0.15 Å on both sides.", "film's_making": "The film is modelled by 7 cubic, periodic and stoichiometric cells of 180 atoms, with no surface and no hydrogen of their own. A learned potential cooled each from a melt, at 30 K/ps from 1,900 to 700 K, at no pressure. Most compositions were cooled more slowly, but those like this one then tend to crystallise. 5 more of this film's cells were dropped for beginning to crystallise. r²SCAN relaxed the cells to zero pressure, though a cube keeps a shear stress of about 1 GPa, and aged them: it put a vacancy (neutral, and +2) or a proton at each O, or a hydride beside each metal atom, relaxed, undid that and relaxed again, and kept any form that was over 0.04 eV lower with no O–O or metal–metal bond. A wider search can still find lower ones. A sputtered or ALD film isn't made so, and its structure may differ.", "known_errors": "At 14 sites of seven such defects in two compositions, r²SCAN's search was repeated with about twice the starts and paths. Two, of F and Cl in an O's place, found lower starts and hadn't ended. Of the others' 14 lowest barriers, eight stayed within 0.05 eV, and six fell, by 3 to 23%, so a lower hop is often missed. Converged again in cells four times as large, in r²SCAN at the lower cutoff, 13 barriers moved by 0.06 eV (root mean square; 4% of their mean), and one of them by about 20%. Another, which moves 26 atoms, didn't converge there. At the same structures, 94 r²SCAN barriers, none of them O₂'s, differed in VASP by 0.05 eV (root mean square; 4% of their mean), and the oxide ion's by 9%. Against the RPA at the same structures, 131 barriers of F, Cl, N₂ and the oxide ion differed by 8% in r²SCAN, 4% in HSE06, 5% in DD-PBE0 and 14% in HISS (root mean squares, over their mean of 1.3 eV). These defects' prefactors weren't tested, and nor was the harmonic approximation.", "lab_check": "We know of no measured barrier or rate that is surely this defect's, so these values are unchecked.", "cell": {"atoms": "In72 O108", "side_Å": 13.59, "film's_density_g/cm³": 6.77}, "site": "cell 7, site 129, an O that was chosen at random, apart from its cell's others", "charges": [{"charge": "−1", "start": {"it_is": "a fluoride ion", "its_anions": [{"atom": "F", "its_metals_(and_how_many_O_each_has)": "In at 2.29 Å (4 O), In at 2.29 Å (5 O), In at 2.56 Å (4 O)", "Bader_charge_e": -0.82}]}, "search": "63 relaxations at neighbouring places, 44 NEBs and 51 saddles, some of which may be the same", "hops": [{"hop": "F moves to another place", "its_move_Å": 4.5, "its_metals": {"kept": "In", "lost": "In2", "gained": "In"}, "saddles_on_the_way": 3, "film's_change": {"furthest_move": "F by 4.50 Å", "move_over_0.5_Å": "1 F and 1 O"}, "saddle": {"its_unstable_mode_moves_most": "F", "its_anions": [{"atom": "F", "its_metals_(and_how_many_O_each_has)": "In at 2.13 Å (4 O), In at 2.27 Å (5 O), In at 2.57 Å (5 O)", "Bader_charge_e": -0.81}], "atoms_within_3.5_Å_of_the_moving_F_xyz": "F 0.00 0.00 0.00; In 0.52 1.19 -1.69; In 0.19 -1.34 1.82; O -0.61 0.50 2.37; O -0.20 -0.65 -2.44; In -1.91 1.48 0.89; O -0.58 2.53 -0.43; O 1.52 -2.12 0.47; In 0.94 -2.27 -1.63; O -3.00 0.06 -0.37; In -2.23 -0.59 -2.13; O -1.84 -2.06 1.54; O 2.64 1.28 -1.55; O 1.69 2.41 1.87", "imaginary_wavenumber_cm⁻¹": 57}, "end": {"it_is": "a fluoride ion", "its_anions": [{"atom": "F", "its_metals_(and_how_many_O_each_has)": "In at 2.11 Å (5 O), In at 2.26 Å (5 O)", "Bader_charge_e": -0.8}]}, "end_over_the_start_eV": {"r²SCAN": 0.82, "HSE06": 0.84, "DD-PBE0": 0.83, "HISS": 0.87, "HSE06, relaxed": 0.82}, "barrier_eV": {"r²SCAN": 1.3, "HSE06": 1.36, "DD-PBE0": 1.35, "HISS": 1.46, "HSE06, relaxed": 1.35}, "barrier's_range_across_methods": {"eV": 0.16, "percent_of_their_mean": 12}, "zero-point_change_eV": -0.01, "rates": {"100 °C": {"prefactor_THz": 3.0, "log10_of_the_rate_per_second": {"r²SCAN": -5.1, "HSE06": -5.9, "DD-PBE0": -5.8, "HISS": -7.2, "HSE06, relaxed": -5.8}, "range_in_decades": 2.2}, "250 °C": {"prefactor_THz": 2.9, "log10_of_the_rate_per_second": {"r²SCAN": 0.0, "HSE06": -0.6, "DD-PBE0": -0.6, "HISS": -1.6, "HSE06, relaxed": -0.6}, "range_in_decades": 1.6}, "400 °C": {"prefactor_THz": 2.9, "log10_of_the_rate_per_second": {"r²SCAN": 2.7, "HSE06": 2.3, "DD-PBE0": 2.3, "HISS": 1.5, "HSE06, relaxed": 2.3}, "range_in_decades": 1.2}}}, {"hop": "F moves to another place", "its_move_Å": 2.87, "its_metals": {"kept": "In2", "lost": "In", "gained": "In"}, "saddles_on_the_way": 3, "film's_change": {"furthest_move": "F by 2.87 Å", "move_over_0.5_Å": "1 F and 2 O"}, "saddle": {"its_unstable_mode_moves_most": "In", "its_anions": [{"atom": "F", "its_metals_(and_how_many_O_each_has)": "In at 2.17 Å (4 O), In at 2.28 Å (4 O), In at 2.32 Å (5 O)", "Bader_charge_e": -0.8}], "moving_O's_metals": "In at 2.08 Å (5 O), In at 2.10 Å (5 O), In at 2.38 Å (6 O)", "atoms_within_3.5_Å_of_the_moving_O_xyz": "O 0.00 0.00 0.00; In 0.92 -0.80 -1.68; In -1.01 -1.55 0.99; In -0.66 2.26 0.33; O -1.50 1.18 1.94; O -0.93 -0.73 -2.63; In -2.50 0.32 -1.43; O 1.42 2.52 0.58; O -1.65 2.11 -1.46; O 0.08 -1.20 2.86; O 1.71 1.15 -2.34; O -2.91 -1.25 -0.15; In 2.92 1.08 0.68; O 1.94 -2.46 -0.69", "imaginary_wavenumber_cm⁻¹": 66}, "end": {"it_is": "a fluoride ion", "its_anions": [{"atom": "F", "its_metals_(and_how_many_O_each_has)": "In at 2.23 Å (4 O), In at 2.38 Å (4 O), In at 2.45 Å (5 O)", "Bader_charge_e": -0.82}]}, "end_over_the_start_eV": {"r²SCAN": 1.27, "HSE06": 1.36, "DD-PBE0": 1.35, "HISS": 1.53, "HSE06, relaxed": 1.34}, "barrier_eV": {"r²SCAN": 1.8, "HSE06": 1.94, "DD-PBE0": 1.93, "HISS": 2.13, "HSE06, relaxed": 1.93}, "barrier's_range_across_methods": {"eV": 0.33, "percent_of_their_mean": 17}, "zero-point_change_eV": -0.03, "rates": {"100 °C": {"prefactor_THz": 76.0, "log10_of_the_rate_per_second": {"r²SCAN": -10.4, "HSE06": -12.4, "DD-PBE0": -12.2, "HISS": -14.9, "HSE06, relaxed": -12.2}, "range_in_decades": 4.5}, "250 °C": {"prefactor_THz": 71.0, "log10_of_the_rate_per_second": {"r²SCAN": -3.4, "HSE06": -4.9, "DD-PBE0": -4.8, "HISS": -6.6, "HSE06, relaxed": -4.7}, "range_in_decades": 3.2}, "400 °C": {"prefactor_THz": 70.0, "log10_of_the_rate_per_second": {"r²SCAN": 0.4, "HSE06": -0.7, "DD-PBE0": -0.6, "HISS": -2.1, "HSE06, relaxed": -0.6}, "range_in_decades": 2.5}}}], "barriers_of_the_other_hops_that_were_found,_in_r²SCAN_at_the_lower_cutoff_eV": [1.83, 1.87, 2.29, 2.32, 2.62], "notes": ["While its hops were searched, it settled 0.19 eV under the first search's lowest form, in r²SCAN, and they start from there."]}], "note_on_the_runs": "A run of rough relaxations has up to four, with the time of all and the steps of the longest.", "run_times": ["rough r²SCAN relaxations of a search, in our DFT code, 18 runs (181 atoms): 239 to 2,118 s each on 4 vCPUs (AMD EPYC, Intel Xeon).", "rough r²SCAN bands, with their saddles and descents, in our DFT code, 44 runs (181 atoms): 278 to 10,053 s each on 4 vCPUs (AMD EPYC, Intel Xeon).", "r²SCAN saddle search and single point, in our DFT code, 2 runs (181 atoms): 226 to 229 s each on 8 vCPUs (AMD EPYC).", "single points in HSE06, DD-PBE0, HISS, with the search for lower states, in our DFT code, 4 runs (181 atoms): 44 to 55 s each on one H100.", "HSE06 saddle search and single point, in our DFT code, 2 runs (181 atoms): 34 to 36 s each on one H100.", "r²SCAN relaxation and single point, in our DFT code, 2 runs (181 atoms): 187 to 209 s each on 8 vCPUs (AMD EPYC).", "HSE06 relaxation and single point, in our DFT code, 2 runs (181 atoms): 28 to 29 s each on one H100.", "the whole cell's rough r²SCAN force constants, by finite differences, in our DFT code, 3 runs (181 atoms): 244 to 256 s each on one H100."]}